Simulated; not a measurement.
{"formula": "PbHfCl6", "space_group": "P-31c", "property": "effective masses", "method": {"name": "r²SCAN+rVV10 without spin–orbit coupling or phonons, as the bare bands' conductivity masses, averaged over each edge's carriers at 300 K", "program": "The DFT code and BoltzTraP2 26.3.1"}, "notes": ["A carrier's mass is the harmonic mean over directions.", "The distance to the next band is the least at one k-point, among the states within 0.1 eV of the edge.", "Spin–orbit coupling on its heavy atoms can change the masses markedly.", "Coordinates of k are in the reciprocal axes of the conventional cell.", "The remaining notes are on the crystal's structure and ground state.", "The gap of a halide in r²SCAN+rVV10 is typically 25 to 35% too narrow, by our tests.", "With spin–orbit coupling a gap in r²SCAN+rVV10 is usually too narrow, so it needn't be nearer the real one than the gap without."], "caution": "Some of these results are doubtful; see the notes after them.", "structure": {"cell": {"a": 6.953, "c": 11.469}, "sites": [["Pb", "2a", 0, 0, 0.25], ["Hf", "2c", "1/3", "2/3", 0.25], ["Cl", "12i", 0.0456, 0.3787, 0.1255]], "relaxed_in": "r²SCAN+rVV10", "starting_structure": "a guess, made by putting other elements into another crystal's structure, and relaxing or resizing it with learned potentials"}, "values": {"electron_mass_mₑ": 11, "electron_masses_by_direction_mₑ": {"in the ab plane": 9.8, "along c": 16}, "electron_density_of_states_mass_mₑ": 19, "effective_density_of_conduction_states_at_300_K_per_cm3": 2e+21, "conduction_bottom_at": "near k = (0.17, 0.17, 0.39)", "distance_to_the_next_conduction_band_eV": 0.0, "hole_mass_mₑ": 3.5, "hole_masses_by_direction_mₑ": {"in the ab plane": 3.5, "along c": 3.6}, "hole_density_of_states_mass_mₑ": 8.2, "effective_density_of_valence_states_at_300_K_per_cm3": 5.8e+20, "valence_top_at": "near k = (0.67, −0.33, 0.37)", "distance_to_the_next_valence_band_eV": 0.0}, "ground_state": {"method": "r²SCAN+rVV10", "program": "dft", "energy_above_hull_meV_per_atom": 15, "magnetic_order": "none"}, "notes_on_the_results": {"on_the_method": {"known_error": "We have no test on bands as narrow as its electrons' and holes', whose masses depend strongly on the functional, and whose real carriers often hop as small polarons."}}, "run_times": {"this_property": ["r²SCAN+rVV10 single point with band energies, 5 runs (16 atoms, 32 k-points): from 10 s (bands at 24 k-points) to 57 s (bands at 320 k-points) on 16 vCPUs (Intel Xeon), summing to 2.4 min.", "r²SCAN+rVV10 single point with band energies (16 atoms, 32 k-points, bands at 2 k-points): 11 s on 4 vCPUs (Intel Xeon).", "BoltzTraP2, band interpolation and Boltzmann transport (16 atoms, 8 bands, 313 irreducible k-points): 5 s on 4 vCPUs (AMD EPYC).", "Together these used 39 vCPU-minutes."]}}